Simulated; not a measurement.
{"title": "H dissolved in NbSi₂, between its sites and at its vacancies", "series": ["H in silicides, at vacancies", "H in silicides, between the sites", "Light impurities in NbSi₂, at Nb vacancies", "Light impurities in NbSi₂, at Si vacancies", "Light impurities in NbSi₂, between the sites"], "method": "Plane-wave PAW DFT in VASP 6.6.1, in a neutral periodic cell of the ideal crystal, of fixed size, with no spin–orbit coupling. The supercells have no spin, though PBEsol tested the guest's main structures for a moment. The learned potentials PET-OMat-S 1.0 and PET-MAD-S 1.6 proposed structures and shaped the optimiser's steps, and give none of the values. r²SCAN relaxed them with quicker settings: a coarse 2×2×2 k-mesh, a smearing of 0.2 eV, a cutoff of 400 eV, and softer PAW datasets, some with fewer semicore shells. Those also gave the guest's force constants, by central differences with the host held still. Its final energies are single points at 500 eV, with the recommended or harder datasets, on a 5×4×4 mesh in the coarse mesh's density (Harris's energy), extrapolated from a smearing of 0.1 eV to none. For those each structure was given any symmetry that it had within 0.1 Å, and stretched to those datasets' lattice, which was relaxed at 800 eV. r²SCAN+rVV10, PBEsol and RPBE gave single points at those structures on the coarse mesh, stretched to each one's own lattice (for r²SCAN+rVV10 only to first order, by the pressure), and take r²SCAN's correction for the mesh and its force constants. Each relaxed its own gases and elements.", "search": "Each potential relaxed the guest from starts all over the crystal and within 2.8 Å of each vacancy, and shook the lowest forms. Forms with a neighbour of another element in the vacancy, and the guest at that neighbour's site, were also sought. r²SCAN screened the unlike low ones by single points, and relaxed the likeliest. A lower form can be missed, and the guest meets no other defect or guest. Twenty random cases were searched again, harder and from another seed but with the same potentials. They gave no lower interstitial, and one trap that was 0.04 eV lower. ", "definitions": "A solution energy is that of putting one guest atom in the crystal, in the lowest form found, and is positive where that costs energy. It's static unless it has the zero-point energies, of the guest and the gas alone. At a vacancy the guest may take the empty site or lie beside it, and the removed atom joins its own pure element (body-centred cubic Nb; diamond-cubic Si), so those energies are lower in a crystal that is poor in that element, and the sites are not for one equilibrium. A binding energy is that gained when an interstitial guest meets a vacancy that is already there. A solubility is the guests per host atom in equilibrium with 1 bar of each named gas, for an ideal gas and guests that don't meet. Above about −2 it only says how far the guest's activity must fall for the solution to be dilute, and any compound that the guest forms with the host would cap it. Values at a temperature count the guest's own harmonic vibrations and its equivalent places, but not the host's vibrations, expansion, melting or changes of phase, which can be worth a decade or two. A relaxation volume is the defect's swelling of the crystal at a fixed shape: the rise in the cell's pressure times its volume, over the bulk modulus for an even scaling of the perfect crystal. A free crystal's can differ much where the crystal is anisotropic or its atoms shift under pressure, and a small one even in sign. The strain energy is roughly what the even swelling would release, and hasn't been taken off.", "known_errors": "We found no sound measurement for this sort of guest and host, so these values are unchecked. In tests, a still finer mesh moved solution and binding energies by up to 0.07 eV (6%) in eight cases, harder datasets at 600 eV by up to 0.04 eV (1%) in six, and a self-consistent density moved five solution energies by up to 0.03 eV (1%). Seventeen metals' vacancies were within 3% of a second program's. The fine mesh's own correction can be 0.6 eV (20 to 60%), so the other methods, which borrow it, aren't wholly independent. The cell's size wasn't tested. Relaxation volumes come from the coarse mesh, and were up to 12% off for five interstitials, and probably about 20% for copper's vacancy, though one doubtful test gave 50%.", "host": {"name": "NbSi₂", "structure": "CrSi₂ type", "space_group": "P6_222 (180)", "r²SCAN lattice constants, Å": [4.794, 4.794, 6.579], "r²SCAN bulk modulus, under a uniform stretch with no relaxation, GPa": 185, "supercell": "162 sites, about 13 Å or more from their images", "formation energy, eV per atom": {"r²SCAN": -0.53, "r²SCAN+rVV10": -0.56, "PBEsol": -0.66, "RPBE": -0.53}, "r²SCAN mean Bader charges, e": {"Nb": 0.88, "Si": -0.44}}, "forms": {"as an interstitial": {"solution energy, eV": {"from H₂ gas": {"static": {"r²SCAN": 0.78, "r²SCAN+rVV10": 0.75, "PBEsol": 0.58, "RPBE": 0.89}, "with zero-point energies": {"r²SCAN": 0.85, "r²SCAN+rVV10": 0.81, "PBEsol": 0.65, "RPBE": 0.96}}}, "agreement": "r²SCAN, r²SCAN+rVV10, PBEsol and RPBE put the static solution energy from H₂ gas from 0.58 to 0.89 eV, a spread of 40% of r²SCAN's value.", "log₁₀ of the solubility in this form": {"under H₂": {"100 °C": {"r²SCAN": -14.4, "r²SCAN+rVV10": -13.9, "PBEsol": -11.8, "RPBE": -15.9}, "400 °C": {"r²SCAN": -9.6, "r²SCAN+rVV10": -9.3, "PBEsol": -8.2, "RPBE": -10.4}, "800 °C": {"r²SCAN": -7.4, "r²SCAN+rVV10": -7.2, "PBEsol": -6.5, "RPBE": -7.9}}}, "r²SCAN's lowest form": {"form": "The guest lies 1.73 Å from the nearest site, which is one of Si.", "guest's nearest atoms' distances, Å": {"Si": [1.87, 1.87], "Nb": [1.91, 1.91]}, "guest's Bader charge, e": -0.6, "guest's Bader volume, Å³": 4.2, "quanta of the guest's vibrations, meV": [86, 137, 175], "relaxation volume, Å³": 2.3, "strain energy of the fixed cell, eV": 0.0, "atoms around the guest (x y z from it, Å)": "Si -1.38 -0.48 1.15; Si 1.38 -0.48 -1.15; Nb -1.22 0.99 -1.09; Nb 1.22 0.99 1.09; Si -1.29 -1.78 -1.12; Si 1.29 -1.78 1.12; Si -1.14 2.44 1.11; Si 1.14 2.44 -1.11; Nb 0.00 -1.09 -3.29; Nb 0.00 -1.09 3.29"}}, "at the Nb vacancy": {"lone vacancy's formation energy, eV": {"r²SCAN": 3.98, "r²SCAN+rVV10": 4.06, "PBEsol": 3.86, "RPBE": 3.6}, "solution energy, with the making of the vacancy, eV": {"from H₂ gas": {"static": {"r²SCAN": 4.26, "r²SCAN+rVV10": 4.31, "PBEsol": 3.98, "RPBE": 4.01}, "with zero-point energies": {"r²SCAN": 4.3, "r²SCAN+rVV10": 4.35, "PBEsol": 4.03, "RPBE": 4.06}}}, "binding energy, eV": {"static": {"r²SCAN": 0.5, "r²SCAN+rVV10": 0.5, "PBEsol": 0.47, "RPBE": 0.47}, "with zero-point energies": {"r²SCAN": 0.52, "r²SCAN+rVV10": 0.52, "PBEsol": 0.48, "RPBE": 0.49}}, "agreement": "r²SCAN, r²SCAN+rVV10, PBEsol and RPBE put the static binding energy from 0.47 to 0.50 eV, a spread of 6% of r²SCAN's value.", "log₁₀ of the vacancies per host atom that would trap half of the guests": {"100 °C": {"r²SCAN": -7.8, "r²SCAN+rVV10": -7.8, "PBEsol": -7.3, "RPBE": -7.4}, "400 °C": {"r²SCAN": -4.7, "r²SCAN+rVV10": -4.7, "PBEsol": -4.4, "RPBE": -4.5}, "800 °C": {"r²SCAN": -3.3, "r²SCAN+rVV10": -3.3, "PBEsol": -3.1, "RPBE": -3.2}}, "in r²SCAN": {"form": "The guest lies 1.71 Å from the nearest site, which is one of Nb. Site with no atom of its own within 0.7 Å: Nb (1.7 Å from the guest).", "guest's nearest atoms' distances, Å": {"Si": [1.76, 1.92], "Nb": [1.89]}, "guest's Bader charge, e": -0.54, "guest's Bader volume, Å³": 5.2, "quanta of the guest's vibrations, meV": [90, 101, 169], "relaxation volume, Å³": -2.8, "strain energy of the fixed cell, eV": 0.0, "atoms around the guest (x y z from it, Å)": "Si -1.08 0.77 1.16; Nb 1.30 -0.73 1.16; Si 0.14 -1.59 -1.08; Si -2.26 0.09 -1.07; Si 1.27 2.04 1.13; Si -1.02 -2.18 1.19; Si 2.49 0.10 -1.02; Si 1.24 0.72 -3.14; Nb -1.07 -0.74 -3.25"}}, "at the Si vacancy": {"lone vacancy's formation energy, eV": {"r²SCAN": 2.42, "r²SCAN+rVV10": 2.56, "PBEsol": 2.78, "RPBE": 2.31}, "solution energy, with the making of the vacancy, eV": {"from H₂ gas": {"static": {"r²SCAN": 2.33, "r²SCAN+rVV10": 2.42, "PBEsol": 2.52, "RPBE": 2.37}, "with zero-point energies": {"r²SCAN": 2.38, "r²SCAN+rVV10": 2.47, "PBEsol": 2.57, "RPBE": 2.42}}}, "binding energy, eV": {"static": {"r²SCAN": 0.87, "r²SCAN+rVV10": 0.89, "PBEsol": 0.85, "RPBE": 0.83}, "with zero-point energies": {"r²SCAN": 0.88, "r²SCAN+rVV10": 0.9, "PBEsol": 0.87, "RPBE": 0.84}}, "agreement": "r²SCAN, r²SCAN+rVV10, PBEsol and RPBE put the static binding energy from 0.83 to 0.89 eV, a spread of 7% of r²SCAN's value.", "log₁₀ of the vacancies per host atom that would trap half of the guests": {"100 °C": {"r²SCAN": -12.4, "r²SCAN+rVV10": -12.7, "PBEsol": -12.2, "RPBE": -11.9}, "400 °C": {"r²SCAN": -7.1, "r²SCAN+rVV10": -7.3, "PBEsol": -7.0, "RPBE": -6.8}, "800 °C": {"r²SCAN": -4.7, "r²SCAN+rVV10": -4.8, "PBEsol": -4.6, "RPBE": -4.5}}, "in r²SCAN": {"form": "The guest lies 1.06 Å from the nearest site, which is one of Si. Site with no atom of its own within 0.7 Å: Si (1.1 Å from the guest).", "guest's nearest atoms' distances, Å": {"Si": [1.68], "Nb": [1.92]}, "guest's Bader charge, e": -0.55, "guest's Bader volume, Å³": 5.9, "quanta of the guest's vibrations, meV": [79, 140, 152], "relaxation volume, Å³": -0.6, "strain energy of the fixed cell, eV": 0.0, "atoms around the guest (x y z from it, Å)": "Si -0.11 -1.22 -1.14; Nb -0.06 1.51 -1.17; Si 2.39 0.13 -1.15; Si -2.41 0.12 -1.13; Si 2.31 -1.16 1.04; Si -2.36 -1.19 1.06; Nb -0.05 -2.69 1.05; Si -0.01 2.83 1.06; Nb 2.41 1.56 1.04; Nb -2.49 1.55 1.05; Si -1.22 0.74 3.18"}}}, "run_times": ["a perfect crystal, relaxed in r²SCAN in VASP, 4 runs (1 to 9 atoms): 56 to 686 s each on 32 vCPUs (AMD EPYC, Intel Xeon).", "a perfect crystal, relaxed in PBEsol in VASP, 3 runs (1 to 9 atoms): 35 to 513 s each on 32 vCPUs (AMD EPYC).", "a perfect crystal, relaxed in RPBE in VASP, 3 runs (1 to 9 atoms): 33 to 371 s each on 32 vCPUs (AMD EPYC, Intel Xeon).", "a perfect crystal, relaxed in r²SCAN+rVV10 in VASP, 3 runs (1 to 9 atoms): 77 to 641 s each on 32 vCPUs (AMD EPYC).", "a reference gas, relaxed in r²SCAN in VASP, with its vibrations (2 atoms): 197 s on 16 vCPUs (AMD EPYC).", "a reference gas, relaxed in PBEsol in VASP, with its vibrations (2 atoms): 195 s on 16 vCPUs (AMD EPYC).", "a reference gas, relaxed in RPBE in VASP, with its vibrations (2 atoms): 90 s on 16 vCPUs (AMD EPYC).", "a reference gas, relaxed in r²SCAN+rVV10 in VASP, with its vibrations (2 atoms): 550 s on 16 vCPUs (AMD EPYC).", "single points in r²SCAN and r²SCAN+rVV10 in VASP, with Bader charges by critic2, and r²SCAN's levels on the fine mesh, 11 runs (161 to 163 atoms): 4,396 to 15,065 s each on 32 vCPUs (AMD EPYC, Intel Xeon).", "a PBEsol single point in VASP, on the coarse mesh, 11 runs (161 to 163 atoms): 1,314 to 2,306 s each on 16 vCPUs (AMD EPYC, Intel Xeon).", "a RPBE single point in VASP, on the coarse mesh, 11 runs (161 to 163 atoms): 1,156 to 2,998 s each on 16 vCPUs (AMD EPYC, Intel Xeon).", "a search for forms and paths with the learned potential PET-OMat-S 1.0, which only proposes structures (163 atoms): 1,224 s on 8 vCPUs (AMD EPYC).", "a search for forms and paths with the learned potential PET-MAD-S 1.6, which only proposes structures (163 atoms): 1,107 s on 8 vCPUs (AMD EPYC).", "the choice of the next runs, with any further paths from the learned potential PET-OMat-S 1.0, 9 runs: 1 to 31 s each on 4 vCPUs (AMD EPYC, Intel Xeon).", "a r²SCAN single point in VASP, to screen a proposed structure, 50 runs (161 to 163 atoms): 807 to 4,489 s each on 16 vCPUs (AMD EPYC, Intel Xeon).", "a r²SCAN relaxation in VASP, with the guest's force constants, 9 runs (162 to 163 atoms): 3,117 to 5,044 s each on 32 vCPUs (AMD EPYC).", "a r²SCAN search for a saddle in VASP, with the guest's force constants and a descent to its ends, 8 runs (163 atoms): 5,307 to 16,170 s each on 32 vCPUs (AMD EPYC, Intel Xeon).", "a r²SCAN search for a saddle in VASP, from an elastic band, with the guest's force constants and a descent to its ends (163 atoms): 14,107 s on 32 vCPUs (AMD EPYC).", "PBEsol single points in VASP, with and without spin, 4 runs (162 to 163 atoms): 3,051 to 4,160 s each on 16 vCPUs (AMD EPYC, Intel Xeon).", "a search for single sites' forms with the learned potential PET-MAD-S 1.6, which only proposes structures, 2 runs (161 atoms): 703 to 851 s each on 4 vCPUs (AMD EPYC).", "a search for single sites' forms with the learned potential PET-OMat-S 1.0, which only proposes structures, 2 runs (161 atoms): 468 to 599 s each on 4 vCPUs (AMD EPYC).", "a r²SCAN relaxation in VASP, 2 runs (161 atoms): 1,862 to 2,012 s each on 32 vCPUs (AMD EPYC).", "a search for the guest's forms at a vacancy with the learned potential PET-OMat-S 1.0, which only proposes structures, 4 runs (162 atoms): 173 to 422 s each on 8 vCPUs (AMD EPYC, Intel Xeon).", "a search for the guest's forms at a vacancy with the learned potential PET-MAD-S 1.6, which only proposes structures, 2 runs (162 atoms): 236 to 303 s each on 8 vCPUs (AMD EPYC)."]}